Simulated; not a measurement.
{"material": "Pnma SrZnO₂(101) on P6₃mc CdS(10-10)", "family": "junctions of semiconductors and insulators", "design": {"substrate": "CdS", "film": "SrZnO2", "fit": 1}, "method": "One abrupt interface between two stoichiometric slabs in vacuum, at 0 K, with the film strained to the substrate. Indices are on the axes of each space group's standard setting. Each crystal was relaxed beforehand in r²SCAN+rVV10 in VASP. The learned potential PET-MAD ranked its faces and endings, and with D3 chose the arrangement, and but for magnetic metals and some other magnets set the film's thinning and inner displacements and each slab's far face, which DFT holds as they are. r²SCAN+rVV10 in our DFT code (PAW, 480 eV, dipole correction) relaxed up to 6 Å on each side of the interface, and the same atoms of each slab alone, for up to three pairs of endings. The values are those of the pair with the highest work of separation less the cost of its two cuts, which is the potential's less what the bare slabs gain in DFT. Band edges are those of the unstrained bulk crystals in HSE06, plus any spin–orbit shift from r²SCAN in VASP, lined up by the atoms' potentials in each slab's middle, and followed to the interface along any field there.", "check_against_measurements": {"summary": "The valence offsets were compared with published measurements on 103 pairs, whatever face was measured, and the conduction offsets on 40, many of them derived from measured gaps. They were 0.91 and 0.93 eV off (root mean square). Half of the valence offsets were within 0.38 eV, but 19 missed by over 1 eV, and the worst by 3.9 eV. Sorted afterwards, those with a face that is said to be made neutral by a partly filled plane, or with a warning of a field, did no better than predicting no change, and those with a gap of over 6 eV were about 1.2 eV off. The work and the dipole are unchecked. About a fifth of the library was added after this comparison: most of its magnets, ordered alloys and semimetals, every crystal of over 24 atoms, and those with Pr, Nd or a noble gas.", "properties": {"valence offset": {"bar": "missed, with a mean error in a change of 0.92 eV, against a bar of 0.35 and 1.76 for predicting no change", "least_change_taken_as_resolved": "0.95 eV"}, "conduction offset": {"bar": "missed, with a mean error in a change of 0.70 eV, against a bar of 0.35 and 1.42 for predicting no change", "least_change_taken_as_resolved": "0.95 eV"}}}, "warnings": ["Nothing tests how far the two crystals would react in time, or whether this interface could be grown. Other faces, endings or oxygen contents can give very different values."], "caution": "Some of these results are doubtful; see the notes after them.", "substrate": {"formula": "CdS", "space_group": "P6_3mc", "lattice_lengths_A": [4.149, 4.149, 6.761], "face": "(10-10)", "cells_in_the_ending": 1, "outer_planes_before_relaxing": "CdS, CdS at 1.2 Å", "on_the_relaxed_bare_face": "each element's outermost atom lies at a depth of 0.0 Å for S and 0.8 Å for Cd", "hse06_gap_eV": 2.19, "r2scan_rvv10_gap_without_spin_orbit_coupling_eV": 1.59, "spin_orbit_coupling_included": true, "bare_ionisation_energy_eV": 6.74, "bare_electron_affinity_eV": 4.55}, "film": {"formula": "SrZnO2", "space_group": "Pnma", "lattice_lengths_A": [5.791, 3.333, 11.318], "face": "(101)", "cells_in_the_ending": 1, "outer_planes_before_relaxing": "Zn, SrO₂ at 0.6 Å, ZnO₂ at 1.2 Å, Sr at 1.9 Å", "on_the_relaxed_bare_face": "each element's outermost atom lies at a depth of 0.0 Å for Zn, 0.4 Å for O and 0.6 Å for Sr", "note": "The lattice lengths are the unstrained crystal's, and the bare levels the strained film's.", "hse06_gap_eV": 3.86, "r2scan_rvv10_gap_without_spin_orbit_coupling_eV": 2.74, "spin_orbit_coupling_included": true, "bare_ionisation_energy_eV": 5.28, "bare_electron_affinity_eV": 1.43}, "fit": "2 cells of SrZnO₂(101) on 3 of CdS(10-10), with [010] along [0001], in 84.2 Å² and 200 atoms; the film is strained by +1.4% and −2.1% in the plane and +0.6% along its normal", "values": {"valence_offset_eV": -0.6, "conduction_offset_eV": 1.06, "work_of_separation_J_per_m2": 0.82, "shortest_distance_across_A": 2.2, "interface_dipole_eV": -2.05, "alignment": "straddling (type I), with the lower conduction edge in CdS and the higher valence edge in CdS"}, "standard_errors": {}, "definitions": {"valence_offset_eV": "The film's valence edge less the substrate's.", "conduction_offset_eV": "The film's conduction edge less the substrate's.", "work_of_separation_J_per_m2": "The energy to part the interface into two relaxed slabs, with the film still strained.", "shortest_distance_across_A": "The shortest distance between an atom of the substrate and one of the film.", "interface_dipole_eV": "How far joining raises the film's levels against the substrate's, from where a common vacuum level puts them."}, "search": ["the learned potential PET-MAD, with D3's dispersion, relaxed 32 placings of 2 pairs of endings, and has a work of separation of 0.87 J/m² for this one", "CdS ends, before relaxing and in one cell of its face, in CdS, CdS at 1.2 Å", "SrZnO₂ ends, before relaxing and in one cell of its face, in Zn, SrO₂ at 0.6 Å, ZnO₂ at 1.2 Å, Sr at 1.9 Å"], "other_endings": ["in the same DFT with SrZnO₂ ending in Sr, ZnO₂ at 0.7 Å, SrO₂ at 1.3 Å, Zn at 1.9 Å, which ranks 0.03 J/m² behind: valence offset −0.37 eV, conduction offset +1.29 eV, dipole −2.17 eV and work of separation 0.85 J/m², with a bare ionisation energy of 4.94 eV for SrZnO₂ and O–Cd nearest across (its joined cell's furthest atom, of Cd, moved 1.78 Å; less sure, for a rearranged joined cell)"], "bonding": "shortest distance across 2.20 Å (O–Cd, the film's atom first); contacts within 1.17 times their covalent radii and 0.7 Å of both atoms' shortest: O–Cd 3.6 per nm² at 2.20–2.39 Å, Zn–S 2.4 per nm² at 2.30–2.46 Å, Sr–S 4.8 per nm² at 2.97–3.47 Å, Sr–Cd 1.2 per nm² at 3.73 Å", "structure": {"cell_A": [[0.0, 6.761, 0.0], [-12.448, 0.0, 0.0], [0.0, 0.0, 53.76]], "symbols": "Cd S Cd S Cd S Cd S Cd S Cd S Cd S Cd S Cd S Cd S Cd S Cd S Cd S Cd S Cd S Cd S Cd S Cd S Cd S Cd S Cd S Cd S Cd S Cd S Cd S Cd S Cd S Cd S Cd S Cd S Cd S Cd S Cd S Cd S Cd S Cd S Zn Sr O O O O Zn Sr Sr Zn O O O O Sr Zn Zn Sr O O O O Zn Sr Sr Zn O O O O Sr Zn Zn Sr O O O O Zn Sr Sr Zn O O O O Sr Zn Zn Sr O O O O Zn Sr Sr Zn O O O O Sr Zn Zn Sr O O O O Zn Sr Sr Zn O O O O Sr Zn Zn Sr O O O O Zn Sr Sr Zn O O O O Sr Zn Zn Sr O O O O Zn Sr Sr Zn O O O O Sr Zn Zn Sr O O O O Zn Sr Sr Zn O O O O Sr Zn", "substrate_atoms": 72, "positions_from_the_learned_potential_A": [[-6.22, 6.3, 7.38], [-6.22, 4.02, 6.63], [-8.3, 3.36, 7.87], [-8.3, 0.77, 8.02], [-4.15, 6.71, 10.44], [-4.15, 4.18, 10.34], [-6.22, 3.38, 11.56], [-6.22, 0.84, 11.56], [-6.22, 0.0, 13.96], [-6.22, 4.22, 13.96], [-8.3, 3.38, 15.16], [-8.3, 0.84, 15.16], [-4.15, 0.0, 17.55], [-4.15, 4.22, 17.55], [-6.22, 3.38, 18.75], [-6.22, 0.84, 18.75], [-6.22, 0.0, 21.15], [-6.22, 4.22, 21.15], [-8.34, 3.3, 22.23], [-8.29, 0.8, 22.29], [-4.14, 6.73, 24.57], [-3.91, 4.19, 24.87], [-6.09, 3.07, 24.97], [-6.32, 0.74, 25.68], [-2.07, 6.3, 7.38], [-2.07, 4.02, 6.63], [-4.15, 3.36, 7.87], [-4.15, 0.77, 8.02], [-12.45, 6.71, 10.44], [-12.45, 4.18, 10.34], [-2.07, 3.38, 11.56], [-2.07, 0.84, 11.56], [-2.07, 0.0, 13.96], [-2.07, 4.22, 13.96], [-4.15, 3.38, 15.16], [-4.15, 0.84, 15.16], [-0.0, 0.0, 17.55], [-0.0, 4.22, 17.55], [-2.07, 3.38, 18.75], [-2.07, 0.84, 18.75], [-2.07, 0.0, 21.15], [-2.07, 4.22, 21.15], [-4.11, 3.45, 22.34], [-4.16, 0.9, 22.26], [-0.33, 0.02, 24.53], [-12.36, 4.35, 25.01], [-1.73, 3.14, 26.34], [-2.21, 0.74, 25.97], [-10.37, 6.3, 7.38], [-10.37, 4.02, 6.63], [-12.45, 3.36, 7.87], [-12.45, 0.77, 8.02], [-8.3, 6.71, 10.44], [-8.3, 4.18, 10.34], [-10.37, 3.38, 11.56], [-10.37, 0.84, 11.56], [-10.37, 0.0, 13.96], [-10.37, 4.22, 13.96], [-12.45, 3.38, 15.16], [-12.45, 0.84, 15.16], [-8.3, 0.0, 17.55], [-8.3, 4.22, 17.55], [-10.37, 3.38, 18.75], [-10.37, 0.84, 18.75], [-10.37, 0.0, 21.15], [-10.37, 4.22, 21.15], [-12.41, 3.47, 22.54], [-0.04, 0.93, 22.21], [-8.52, 6.71, 24.71], [-8.23, 4.21, 24.62], [-9.14, 2.9, 26.53], [-10.6, 1.23, 25.15], [-4.74, 2.96, 47.13], [-11.24, 2.96, 46.55], [-6.48, 2.96, 46.56], [-3.85, 4.65, 46.71], [-0.45, 4.65, 46.17], [-9.39, 4.65, 46.17], [-8.3, 2.96, 46.08], [-2.26, 2.96, 45.5], [-6.0, 4.65, 44.79], [-12.41, 4.65, 44.22], [-11.39, 2.96, 44.01], [-7.75, 2.96, 44.05], [-4.36, 2.96, 43.68], [-1.75, 4.65, 43.54], [-9.54, 4.65, 43.43], [-3.65, 4.65, 42.93], [-7.22, 2.96, 42.18], [-1.32, 2.95, 41.65], [-9.14, 2.96, 41.55], [-6.5, 4.65, 41.42], [-3.19, 4.65, 41.03], [-11.92, 4.67, 40.99], [-10.91, 2.98, 40.8], [-4.94, 2.96, 40.24], [-8.53, 4.65, 39.67], [-2.56, 4.63, 39.11], [-1.55, 2.95, 38.92], [-10.28, 2.97, 38.88], [-6.97, 2.97, 38.49], [-4.33, 4.66, 38.35], [-12.15, 4.66, 38.26], [-6.25, 4.66, 37.73], [-9.81, 2.96, 36.99], [-3.9, 2.95, 36.46], [-11.72, 2.96, 36.37], [-9.08, 4.65, 36.24], [-5.77, 4.65, 35.85], [-2.06, 4.67, 35.8], [-1.05, 2.98, 35.61], [-7.52, 2.96, 35.06], [-11.11, 4.65, 34.48], [-5.14, 4.63, 33.93], [-4.13, 2.95, 33.74], [-0.42, 2.97, 33.7], [-9.55, 2.97, 33.31], [-6.92, 4.66, 33.17], [-2.28, 4.66, 33.08], [-8.84, 4.66, 32.53], [-12.38, 2.95, 31.81], [-6.48, 2.97, 31.29], [-1.82, 2.96, 31.16], [-11.64, 4.65, 31.08], [-8.36, 4.65, 30.64], [-4.63, 4.63, 30.72], [-3.59, 2.99, 30.46], [-10.1, 2.96, 29.92], [-1.24, 4.7, 29.34], [-7.72, 4.67, 28.69], [-6.63, 2.99, 28.51], [-2.99, 3.06, 28.42], [-12.24, 2.92, 27.98], [-9.56, 4.55, 27.97], [-4.75, 4.72, 28.04], [-11.41, 4.67, 27.25], [-4.74, 6.34, 47.13], [-11.24, 6.34, 46.55], [-6.48, 6.34, 46.56], [-3.85, 1.27, 46.71], [-0.45, 1.27, 46.17], [-9.39, 1.27, 46.17], [-8.3, 6.34, 46.08], [-2.26, 6.34, 45.5], [-6.0, 1.27, 44.79], [-12.41, 1.27, 44.22], [-11.39, 6.34, 44.01], [-7.75, 6.34, 44.05], [-4.36, 6.34, 43.68], [-1.75, 1.27, 43.54], [-9.54, 1.27, 43.43], [-3.65, 1.27, 42.93], [-7.22, 6.34, 42.18], [-1.32, 6.34, 41.65], [-9.14, 6.34, 41.55], [-6.5, 1.27, 41.42], [-3.19, 1.27, 41.03], [-11.92, 1.29, 40.99], [-10.91, 6.36, 40.8], [-4.94, 6.34, 40.24], [-8.53, 1.27, 39.67], [-2.56, 1.25, 39.11], [-1.55, 6.33, 38.92], [-10.28, 6.35, 38.88], [-6.97, 6.35, 38.49], [-4.33, 1.28, 38.35], [-12.15, 1.28, 38.26], [-6.25, 1.28, 37.73], [-9.81, 6.34, 36.99], [-3.9, 6.34, 36.46], [-11.72, 6.34, 36.37], [-9.08, 1.27, 36.24], [-5.77, 1.27, 35.85], [-2.06, 1.29, 35.8], [-1.05, 6.36, 35.61], [-7.52, 6.34, 35.06], [-11.11, 1.27, 34.48], [-5.14, 1.25, 33.93], [-4.13, 6.33, 33.74], [-0.42, 6.35, 33.7], [-9.55, 6.35, 33.31], [-6.92, 1.28, 33.17], [-2.28, 1.28, 33.08], [-8.83, 1.28, 32.53], [-12.35, 6.35, 31.82], [-6.49, 6.34, 31.29], [-1.82, 6.35, 31.24], [-11.63, 1.27, 31.06], [-8.31, 1.28, 30.66], [-4.61, 1.32, 30.69], [-3.62, 6.34, 30.54], [-10.08, 6.34, 29.82], [-1.27, 1.23, 29.22], [-7.63, 1.24, 28.71], [-6.62, 6.31, 28.71], [-3.11, 6.31, 28.67], [-12.06, 6.3, 28.18], [-9.47, 1.4, 28.12], [-4.65, 1.28, 28.06], [-11.32, 1.14, 27.32]], "relaxed_positions_A": [[-6.22, 6.3, 7.38], [-6.22, 4.02, 6.63], [-8.3, 3.36, 7.87], [-8.3, 0.77, 8.02], [-4.15, 6.71, 10.44], [-4.15, 4.18, 10.34], [-6.22, 3.38, 11.56], [-6.22, 0.84, 11.56], [-6.22, 0.0, 13.96], [-6.22, 4.22, 13.96], [-8.3, 3.38, 15.16], [-8.3, 0.84, 15.16], [-4.15, 0.0, 17.55], [-4.15, 4.22, 17.55], [-6.22, 3.38, 18.75], [-6.22, 0.84, 18.75], [-6.22, 0.0, 21.15], [-6.22, 4.22, 21.15], [-8.34, 3.3, 22.24], [-8.29, 0.79, 22.29], [-4.14, 6.72, 24.56], [-3.91, 4.19, 24.87], [-6.08, 3.06, 25.0], [-6.3, 0.72, 25.67], [-2.07, 6.3, 7.38], [-2.07, 4.02, 6.63], [-4.15, 3.36, 7.87], [-4.15, 0.77, 8.02], [-12.45, 6.71, 10.44], [-12.45, 4.18, 10.34], [-2.07, 3.38, 11.56], [-2.07, 0.84, 11.56], [-2.07, 0.0, 13.96], [-2.07, 4.22, 13.96], [-4.15, 3.38, 15.16], [-4.15, 0.84, 15.16], [0.0, 0.0, 17.55], [0.0, 4.22, 17.55], [-2.07, 3.38, 18.75], [-2.07, 0.84, 18.75], [-2.07, 0.0, 21.15], [-2.07, 4.22, 21.15], [-4.11, 3.45, 22.36], [-4.16, 0.9, 22.25], [-0.32, 0.0, 24.54], [-12.36, 4.34, 25.01], [-1.74, 3.15, 26.37], [-2.21, 0.75, 25.94], [-10.37, 6.3, 7.38], [-10.37, 4.02, 6.63], [-12.45, 3.36, 7.87], [-12.45, 0.77, 8.02], [-8.3, 6.71, 10.44], [-8.3, 4.18, 10.34], [-10.37, 3.38, 11.56], [-10.37, 0.84, 11.56], [-10.37, 0.0, 13.96], [-10.37, 4.22, 13.96], [-12.45, 3.38, 15.16], [-12.45, 0.84, 15.16], [-8.3, 0.0, 17.55], [-8.3, 4.22, 17.55], [-10.37, 3.38, 18.75], [-10.37, 0.84, 18.75], [-10.37, 0.0, 21.15], [-10.37, 4.22, 21.15], [-12.41, 3.46, 22.56], [-0.04, 0.93, 22.2], [-8.53, 6.7, 24.74], [-8.21, 4.21, 24.62], [-9.13, 2.91, 26.54], [-10.6, 1.24, 25.14], [-4.74, 2.97, 47.13], [-11.24, 2.96, 46.55], [-6.49, 2.96, 46.56], [-3.86, 4.66, 46.71], [-0.45, 4.65, 46.17], [-9.4, 4.65, 46.17], [-8.3, 2.96, 46.08], [-2.26, 2.96, 45.5], [-6.0, 4.65, 44.79], [-12.42, 4.65, 44.22], [-11.4, 2.96, 44.01], [-7.76, 2.96, 44.04], [-4.37, 2.96, 43.68], [-1.75, 4.65, 43.54], [-9.54, 4.65, 43.43], [-3.66, 4.65, 42.93], [-7.23, 2.96, 42.17], [-1.32, 2.96, 41.65], [-9.14, 2.96, 41.55], [-6.5, 4.65, 41.42], [-3.19, 4.65, 41.03], [-11.93, 4.67, 40.99], [-10.92, 2.99, 40.8], [-4.94, 2.97, 40.24], [-8.53, 4.65, 39.67], [-2.56, 4.64, 39.11], [-1.55, 2.95, 38.92], [-10.29, 2.97, 38.88], [-6.97, 2.97, 38.49], [-4.33, 4.66, 38.35], [-12.15, 4.66, 38.26], [-6.25, 4.66, 37.73], [-9.81, 2.96, 36.99], [-3.91, 2.96, 36.46], [-11.72, 2.96, 36.37], [-9.09, 4.65, 36.23], [-5.77, 4.65, 35.84], [-2.06, 4.67, 35.8], [-1.05, 2.99, 35.61], [-7.53, 2.97, 35.05], [-11.11, 4.65, 34.48], [-5.14, 4.64, 33.93], [-4.13, 2.95, 33.73], [-0.42, 2.97, 33.69], [-9.55, 2.97, 33.31], [-6.92, 4.66, 33.17], [-2.29, 4.66, 33.08], [-8.84, 4.66, 32.54], [-12.37, 2.96, 31.82], [-6.48, 2.97, 31.3], [-1.82, 2.96, 31.15], [-11.65, 4.66, 31.07], [-8.35, 4.65, 30.64], [-4.64, 4.63, 30.7], [-3.6, 3.0, 30.46], [-10.1, 2.97, 29.94], [-1.23, 4.7, 29.35], [-7.72, 4.68, 28.7], [-6.65, 3.0, 28.46], [-2.98, 3.06, 28.4], [-12.23, 2.92, 27.98], [-9.56, 4.55, 27.97], [-4.75, 4.73, 28.06], [-11.41, 4.67, 27.26], [-4.74, 6.35, 47.13], [-11.24, 6.34, 46.55], [-6.49, 6.34, 46.56], [-3.86, 1.28, 46.71], [-0.45, 1.27, 46.17], [-9.4, 1.27, 46.17], [-8.3, 6.34, 46.08], [-2.26, 6.34, 45.5], [-6.0, 1.27, 44.79], [-12.42, 1.27, 44.22], [-11.4, 6.34, 44.01], [-7.76, 6.34, 44.04], [-4.37, 6.34, 43.68], [-1.75, 1.27, 43.54], [-9.54, 1.27, 43.43], [-3.66, 1.27, 42.93], [-7.23, 6.34, 42.17], [-1.32, 6.34, 41.65], [-9.14, 6.35, 41.55], [-6.5, 1.27, 41.42], [-3.19, 1.27, 41.03], [-11.93, 1.29, 40.99], [-10.92, 6.37, 40.8], [-4.94, 6.35, 40.24], [-8.53, 1.27, 39.67], [-2.56, 1.26, 39.11], [-1.55, 6.33, 38.92], [-10.29, 6.35, 38.88], [-6.97, 6.35, 38.49], [-4.33, 1.28, 38.35], [-12.15, 1.28, 38.26], [-6.25, 1.28, 37.73], [-9.81, 6.34, 36.99], [-3.91, 6.34, 36.46], [-11.72, 6.35, 36.37], [-9.09, 1.27, 36.23], [-5.77, 1.27, 35.84], [-2.06, 1.29, 35.8], [-1.05, 6.37, 35.61], [-7.53, 6.35, 35.05], [-11.11, 1.27, 34.48], [-5.14, 1.26, 33.93], [-4.13, 6.33, 33.73], [-0.42, 6.35, 33.69], [-9.55, 6.35, 33.31], [-6.92, 1.28, 33.17], [-2.29, 1.28, 33.08], [-8.83, 1.28, 32.54], [-12.35, 6.36, 31.83], [-6.48, 6.35, 31.31], [-1.82, 6.35, 31.23], [-11.64, 1.28, 31.05], [-8.31, 1.28, 30.66], [-4.62, 1.33, 30.67], [-3.62, 6.35, 30.54], [-10.08, 6.35, 29.84], [-1.26, 1.23, 29.24], [-7.64, 1.24, 28.72], [-6.62, 6.32, 28.71], [-3.1, 6.31, 28.66], [-12.05, 6.31, 28.18], [-9.48, 1.4, 28.11], [-4.66, 1.29, 28.08], [-11.31, 1.16, 27.33]], "largest_force_eV_per_A": 0.079}, "notes_on_the_results": {"warnings": ["The joined cell has rearranged, moving an atom of Cd in CdS by 1.5 Å, and another search could end elsewhere."]}, "run_times": ["structure search with the learned potential PET-MAD and D3 (200 atoms): 484 s on 16 vCPUs (Intel Xeon).", "r²SCAN+rVV10 potentials and edges of a bulk crystal in our DFT code, 2 runs (4 to 16 atoms): 5 to 10 s each on 16 vCPUs (Intel Xeon).", "HSE06 band edges of a bulk crystal in our DFT code, 2 runs (4 to 16 atoms): 8 to 23 s each on 16 vCPUs (AMD EPYC, Intel Xeon).", "r²SCAN+rVV10 relaxation of a slab in our DFT code, 5 runs (72 to 200 atoms): 64 to 1,281 s each on 16 vCPUs (AMD EPYC).", "r²SCAN+rVV10 single point of a slab in our DFT code, 5 runs (72 to 200 atoms): 57 to 961 s each on 16 vCPUs (AMD EPYC, Intel Xeon)."]}